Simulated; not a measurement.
{"material": "amorphous Sb₂₃Ge₁₀Si₁₀Te₅₇", "family": "chalcogenide glasses", "design": {"Ge": 10, "As": 0, "Sb": 23, "Si": 10, "Ga": 0, "chalcogens": {"Te": 100}}, "nominal_atomic_percent": {"Sb": 23, "Ge": 10, "Si": 10, "Te": 57.0}, "method": "One small cell of this glass, which a learned potential quenched from the melt. r²SCAN-D3 in the DFT code relaxed the atoms without spin, in a cell whose volume the potential had set, and HSE06 was run on the result. A gap lies between a cell's highest filled and lowest empty levels at Γ. The gap without tail states leaves about four orbitals per hundred atoms out of each band. The formation energy is from the elements' crystals, with no correction. The quench is many orders of magnitude faster than any real melt's, and the glass has no hydrogen or pores, so a deposited film may be denser or lighter. This composition may crystallise or unmix when it is really melted. In tests r²SCAN-D3 lowered the potential's resting cells by 20 to 75 meV/atom, so the potential's structures are approximate.", "check_against_measurements": "None of these values has been checked against measurements.", "atoms_in_the_cell": {"Ge": 8, "Sb": 18, "Si": 8, "Te": 45}, "shows_crystalline_order": false, "formation_energy_ev_per_atom": 0.015, "r2scan_gap_ev": 0.377, "r2scan_gap_without_tail_states_ev": 1.078, "hse06_gap_ev": 0.556, "hse06_gap_without_tail_states_ev": 1.37, "relaxation": {"converged": true, "steps": 22, "energy_change_ev": -1.913, "largest_force_left_ev_per_angstrom": 0.051}, "structure_from_the_learned_potential": {"cubic_cell_side_angstrom": 13.961, "positions_angstrom": {"Ge": [[12.428, 3.368, 8.709], [7.847, 0.672, 8.17], [10.355, 8.173, 8.521], [3.742, 11.107, 3.488], [5.113, 2.581, 0.092], [6.619, 13.718, 10.151], [10.476, 2.667, 13.772], [6.386, 6.351, 3.327]], "Sb": [[3.986, 6.431, 8.531], [2.206, 7.393, 2.585], [5.684, 10.162, 12.124], [5.357, 12.544, 13.827], [4.869, 12.198, 6.999], [4.126, 3.656, 3.946], [2.221, 8.998, 11.36], [12.795, 6.743, 5.569], [6.006, 6.311, 0.644], [13.641, 11.048, 2.903], [1.242, 2.203, 6.22], [9.639, 12.125, 12.143], [9.688, 2.6, 11.178], [10.58, 2.728, 6.838], [11.234, 0.096, 10.581], [5.876, 3.621, 11.418], [11.539, 0.848, 1.567], [12.898, 11.525, 9.715]], "Si": [[9.066, 3.379, 2.958], [3.714, 2.223, 11.122], [2.654, 0.437, 2.953], [11.624, 4.65, 0.59], [11.66, 10.226, 5.846], [0.023, 1.96, 9.935], [13.426, 6.997, 13.214], [6.958, 9.546, 1.626]], "Te": [[7.148, 12.005, 1.966], [10.282, 6.179, 6.574], [9.362, 0.906, 3.365], [0.148, 4.74, 0.167], [5.112, 1.081, 2.593], [0.253, 4.834, 7.381], [9.461, 10.252, 7.052], [8.02, 9.061, 13.317], [4.09, 0.177, 9.714], [11.404, 4.777, 10.609], [7.359, 4.249, 4.596], [4.593, 6.146, 11.306], [4.47, 8.855, 1.196], [12.557, 12.478, 5.159], [8.021, 7.423, 9.853], [0.024, 7.279, 10.764], [3.69, 4.791, 0.894], [1.638, 9.548, 4.424], [11.196, 9.841, 11.237], [2.822, 1.323, 13.287], [13.36, 1.088, 12.238], [8.137, 3.727, 0.645], [0.607, 8.884, 0.456], [6.741, 13.957, 5.894], [2.613, 13.182, 5.206], [11.243, 12.221, 0.552], [10.337, 13.885, 7.578], [5.421, 10.025, 5.325], [8.101, 8.29, 3.496], [6.615, 6.944, 7.566], [10.922, 6.929, 13.68], [3.222, 9.152, 8.681], [1.902, 3.705, 10.218], [4.183, 6.629, 4.798], [1.036, 11.572, 11.547], [8.18, 3.265, 8.257], [11.558, 9.002, 3.623], [11.297, 4.578, 3.127], [1.382, 2.653, 3.168], [0.713, 0.161, 8.344], [7.091, 11.17, 9.81], [1.616, 12.86, 1.274], [3.912, 2.87, 6.692], [7.242, 0.435, 12.633], [13.244, 8.956, 7.403]]}}, "structure_relaxed_by_dft": {"cubic_cell_side_angstrom": 13.961, "positions_angstrom": {"Ge": [[12.393, 3.549, 9.078], [7.862, 0.806, 8.234], [10.567, 8.0, 8.654], [4.417, 11.421, 3.011], [5.457, 2.556, 13.846], [6.563, 13.718, 10.071], [11.23, 2.374, 13.601], [6.207, 6.416, 3.177]], "Sb": [[4.245, 6.333, 8.315], [2.097, 7.741, 2.487], [5.647, 10.148, 11.742], [5.232, 12.485, 13.625], [4.668, 12.303, 6.847], [4.096, 3.547, 4.005], [2.212, 8.711, 11.234], [12.988, 6.649, 5.676], [5.832, 6.224, 0.496], [13.45, 10.936, 2.833], [1.392, 2.167, 6.607], [9.69, 12.041, 11.939], [9.64, 2.414, 11.46], [10.705, 2.995, 7.026], [11.392, 0.091, 10.487], [5.932, 3.483, 11.151], [11.283, 0.712, 1.8], [12.847, 11.267, 9.583]], "Si": [[8.757, 3.551, 2.588], [3.73, 2.127, 11.078], [2.337, 0.414, 3.357], [11.699, 4.575, 0.646], [11.639, 10.1, 5.773], [0.067, 2.333, 10.411], [13.458, 7.094, 13.404], [7.005, 9.439, 1.362]], "Te": [[7.04, 11.863, 1.926], [10.422, 6.022, 6.572], [8.579, 1.067, 2.623], [0.249, 4.957, 0.571], [4.778, 0.783, 2.943], [0.275, 4.849, 7.688], [9.543, 9.978, 7.109], [7.899, 8.965, 13.007], [4.006, 0.081, 9.559], [11.106, 4.79, 10.951], [7.224, 4.34, 4.44], [4.945, 6.133, 11.132], [4.452, 9.142, 1.12], [12.281, 12.406, 5.006], [8.161, 7.266, 9.681], [13.892, 7.086, 10.898], [3.729, 4.482, 0.863], [1.712, 9.804, 4.27], [11.316, 9.743, 11.291], [3.212, 1.009, 13.254], [13.546, 1.435, 12.741], [8.18, 4.449, 0.313], [0.642, 9.145, 0.338], [6.788, 0.024, 6.022], [2.162, 13.225, 5.669], [10.964, 12.178, 0.556], [10.287, 13.852, 7.826], [5.477, 10.254, 5.161], [8.095, 8.2, 3.264], [6.732, 7.229, 7.332], [10.99, 6.95, 13.944], [3.144, 8.947, 8.607], [2.025, 3.911, 10.661], [4.104, 6.673, 4.737], [1.299, 11.402, 10.958], [8.236, 3.406, 8.34], [11.612, 8.654, 3.715], [11.163, 4.188, 3.113], [1.283, 2.743, 3.488], [0.705, 0.405, 8.941], [7.156, 11.184, 9.626], [1.049, 13.164, 1.624], [4.03, 2.968, 6.91], [7.26, 0.24, 12.593], [13.477, 9.088, 7.262]]}}, "run_times": ["a learned potential's quench at 0.5 K/ps in LAMMPS, 4 melts to a run, 4 runs (400 atoms): 5,565 to 5,622 s each on 4 vCPUs (AMD EPYC).", "a learned potential's quench of 6 small cells in LAMMPS (79 atoms): 208 s on 4 vCPUs (AMD EPYC).", "r²SCAN-D3 relaxation, 6 runs (79 atoms): 195 to 694 s each on 16 vCPUs (Intel Xeon).", "r²SCAN-D3 single point, 6 runs (79 atoms): 11 to 30 s each on 16 vCPUs (Intel Xeon).", "HSE06 single point, 6 runs (79 atoms): 41 to 89 s each on 16 vCPUs (Intel Xeon)."]}